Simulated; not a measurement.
{"material": "Fm-3m RbI(100) on P-4m2 Ga₂AsP(100) [zincblende (110)]", "family": "junctions of semiconductors and insulators", "design": {"substrate": "Ga2AsP", "film": "RbI", "fit": 1}, "method": "One abrupt interface between two stoichiometric slabs in vacuum, at 0 K, with the film strained to the substrate. Indices are on the axes of each space group's standard setting. Each crystal was relaxed beforehand in r²SCAN+rVV10 in VASP. The learned potential PET-MAD ranked its faces and endings, and with D3 chose the arrangement, and but for magnetic metals and some other magnets set the film's thinning and inner displacements and each slab's far face, which DFT holds as they are. r²SCAN+rVV10 in our DFT code (PAW, 480 eV, dipole correction) relaxed up to 6 Å on each side of the interface, and the same atoms of each slab alone, for up to three pairs of endings. The values are those of the pair with the highest work of separation less the cost of its two cuts, which is the potential's less what the bare slabs gain in DFT. Band edges are those of the unstrained bulk crystals in HSE06, plus any spin–orbit shift from r²SCAN in VASP, lined up by the atoms' potentials in each slab's middle, and followed to the interface along any field there.", "check_against_measurements": {"summary": "The valence offsets were compared with published measurements on 103 pairs, whatever face was measured, and the conduction offsets on 40, many of them derived from measured gaps. They were 0.91 and 0.93 eV off (root mean square). Half of the valence offsets were within 0.38 eV, but 19 missed by over 1 eV, and the worst by 3.9 eV. Sorted afterwards, those with a face that is said to be made neutral by a partly filled plane, or with a warning of a field, did no better than predicting no change, and those with a gap of over 6 eV were about 1.2 eV off. The work and the dipole are unchecked. About a fifth of the library was added after this comparison: most of its magnets, ordered alloys and semimetals, every crystal of over 24 atoms, and those with Pr, Nd or a noble gas.", "properties": {"valence offset": {"bar": "missed, with a mean error in a change of 0.92 eV, against a bar of 0.35 and 1.76 for predicting no change", "least_change_taken_as_resolved": "0.95 eV"}, "conduction offset": {"bar": "missed, with a mean error in a change of 0.70 eV, against a bar of 0.35 and 1.42 for predicting no change", "least_change_taken_as_resolved": "0.95 eV"}}}, "known_limit": "Our DFT code often warns that a k-mesh, which is shifted off Γ, lacks the crystal's symmetry. For 107 bulk crystals with that warning, the HSE06 gaps were within 0.1 eV of VASP's. Its effect on the slabs is untested.", "warnings": ["Under this face, Ga₂AsP's ordered cell has planes with unlike shares of As and P, where a random alloy's are alike. So its bare levels and the values belong to this ordering and ending, and needn't be the alloy's.", "Ga₂AsP is a small ordered cell, which stands for a crystal whose mixed atoms are usually disordered. Its gap and band edges may differ from a random one's by a few tenths of an eV.", "Nothing tests how far the two crystals would react in time, or whether this interface could be grown. Other faces, endings or oxygen contents can give very different values."], "substrate": {"formula": "Ga2AsP", "space_group": "P-4m2", "lattice_lengths_A": [3.912, 3.912, 5.561], "face": "(100)", "cells_in_the_ending": 1, "outer_planes_before_relaxing": "GaP, GaAs at 2.0 Å", "on_the_relaxed_bare_face": "each element's outermost atom lies at a depth of 0.0 Å for P, 0.5 Å for Ga and 2.1 Å for As", "hse06_gap_eV": 1.76, "r2scan_rvv10_gap_without_spin_orbit_coupling_eV": 1.45, "spin_orbit_coupling_included": true, "bare_ionisation_energy_eV": 5.4, "bare_electron_affinity_eV": 3.64}, "film": {"formula": "RbI", "space_group": "Fm-3m", "lattice_lengths_A": [7.315, 7.315, 7.315], "face": "(100)", "cells_in_the_ending": 1, "outer_planes_before_relaxing": "RbI, RbI at 3.7 Å", "on_the_relaxed_bare_face": "each element's outermost atom lies at a depth of 0.0 Å for I and 0.0 Å for Rb", "note": "The lattice lengths are the unstrained crystal's, and the bare levels the strained film's.", "hse06_gap_eV": 4.61, "r2scan_rvv10_gap_without_spin_orbit_coupling_eV": 4.42, "spin_orbit_coupling_included": true, "bare_ionisation_energy_eV": 5.87, "bare_electron_affinity_eV": 1.27}, "fit": "5 cells of RbI(100) on 6 of Ga₂AsP(100), with [031] along [001], in 130.5 Å² and 194 atoms; the film is strained by +1.5% and −3.8% in the plane and +0.4% along its normal", "values": {"valence_offset_eV": -1.26, "conduction_offset_eV": 1.58, "work_of_separation_J_per_m2": 0.23, "shortest_distance_across_A": 2.76, "interface_dipole_eV": -0.79, "alignment": "straddling (type I), with the lower conduction edge in Ga₂AsP and the higher valence edge in Ga₂AsP"}, "standard_errors": {}, "definitions": {"valence_offset_eV": "The film's valence edge less the substrate's.", "conduction_offset_eV": "The film's conduction edge less the substrate's.", "work_of_separation_J_per_m2": "The energy to part the interface into two relaxed slabs, with the film still strained.", "shortest_distance_across_A": "The shortest distance between an atom of the substrate and one of the film.", "interface_dipole_eV": "How far joining raises the film's levels against the substrate's, from where a common vacuum level puts them."}, "search": ["the learned potential PET-MAD, with D3's dispersion, relaxed 32 placings of 2 pairs of endings, and has a work of separation of 0.24 J/m² for this one", "Ga₂AsP ends, before relaxing and in one cell of its face, in GaP, GaAs at 2.0 Å", "RbI ends, before relaxing and in one cell of its face, in RbI, RbI at 3.7 Å", "Ga₂AsP's indices are on its ordered cell's axes, and its (100) is the (110) face of its parent zincblende"], "other_endings": ["in the same DFT with Ga₂AsP ending in GaAs, GaP at 2.0 Å, which ranks 0.02 J/m² behind: valence offset −1.30 eV, conduction offset +1.55 eV, dipole −0.81 eV and work of separation 0.21 J/m², with a bare ionisation energy of 5.39 eV for Ga₂AsP and I–Ga nearest across (its joined cell's furthest atom, of I, moved 1.29 Å; less sure, for a rearranged joined cell)"], "bonding": "shortest distance across 2.76 Å (I–Ga, the film's atom first); contacts within 1.17 times their covalent radii and 0.7 Å of both atoms' shortest: I–Ga 0.8 per nm² at 2.76 Å, Rb–P 2.3 per nm² at 3.51–3.82 Å, Rb–Ga 0.8 per nm² at 3.87 Å", "structure": {"cell_A": [[0.0, 11.122, 0.0], [-11.737, 0.0, 0.0], [0.0, 0.0, 53.76]], "symbols": "Ga As Ga P Ga As Ga P Ga As Ga P Ga As Ga P Ga As Ga P Ga As Ga P Ga As Ga P Ga As Ga P Ga As Ga P Ga As Ga P Ga As Ga P Ga As Ga P Ga As Ga P Ga As Ga P Ga As Ga P Ga As Ga P Ga As Ga P Ga As Ga P Ga As Ga P Ga As Ga P Ga As Ga P Ga As Ga P Ga As Ga P Ga As Ga P Ga As Ga P Ga As Ga P Ga As Ga P Ga As Ga P Ga As Ga P Ga As Ga P Ga As Ga P Ga As Ga P Ga As Ga P Ga As Ga P Ga As Ga P Ga As Ga P Rb I Rb I Rb I Rb I Rb I Rb I Rb I Rb I Rb I Rb I Rb I Rb I Rb I Rb I Rb I Rb I Rb I Rb I Rb I Rb I Rb I Rb I Rb I Rb I Rb I", "substrate_atoms": 144, "positions_from_the_learned_potential_A": [[-5.87, 4.55, 7.64], [-7.82, 0.17, 6.91], [-7.82, 1.43, 9.03], [-5.86, 2.78, 9.17], [-5.86, 4.15, 11.12], [-7.82, 0.04, 11.07], [-7.82, 1.44, 13.05], [-5.87, 2.78, 13.05], [-5.87, 4.12, 15.01], [-7.82, 0.0, 15.01], [-7.82, 1.44, 16.96], [-5.87, 2.78, 16.96], [-5.87, 4.12, 18.92], [-7.82, 0.0, 18.92], [-7.82, 1.44, 20.88], [-5.87, 2.78, 20.88], [-5.87, 4.12, 22.83], [-7.82, 0.0, 22.83], [-7.83, 1.44, 24.78], [-5.88, 2.79, 24.79], [-5.9, 4.1, 26.78], [-7.84, 11.08, 26.72], [-7.87, 1.76, 28.27], [-5.92, 2.9, 28.85], [-5.87, 10.11, 7.64], [-7.82, 5.73, 6.91], [-7.82, 7.0, 9.03], [-5.86, 8.34, 9.17], [-5.86, 9.71, 11.12], [-7.82, 5.6, 11.07], [-7.82, 7.0, 13.05], [-5.87, 8.34, 13.05], [-5.87, 9.68, 15.01], [-7.82, 5.56, 15.01], [-7.82, 7.0, 16.96], [-5.87, 8.34, 16.96], [-5.87, 9.68, 18.92], [-7.82, 5.56, 18.92], [-7.82, 7.0, 20.88], [-5.87, 8.34, 20.88], [-5.87, 9.68, 22.83], [-7.82, 5.56, 22.83], [-7.83, 6.99, 24.79], [-5.87, 8.34, 24.78], [-5.85, 9.67, 26.76], [-7.84, 5.56, 26.79], [-7.81, 7.42, 28.34], [-5.83, 8.53, 28.85], [-1.96, 4.55, 7.64], [-3.91, 0.17, 6.91], [-3.91, 1.43, 9.03], [-1.95, 2.78, 9.17], [-1.95, 4.15, 11.12], [-3.91, 0.04, 11.07], [-3.91, 1.44, 13.05], [-1.96, 2.78, 13.05], [-1.96, 4.12, 15.01], [-3.91, 0.0, 15.01], [-3.91, 1.44, 16.96], [-1.96, 2.78, 16.96], [-1.96, 4.12, 18.92], [-3.91, 0.0, 18.92], [-3.91, 1.44, 20.88], [-1.96, 2.78, 20.88], [-1.96, 4.12, 22.83], [-3.91, 0.0, 22.83], [-3.91, 1.45, 24.78], [-1.95, 2.8, 24.79], [-1.94, 4.13, 26.78], [-3.91, 11.11, 26.74], [-3.94, 1.79, 28.32], [-1.97, 2.92, 28.83], [-1.96, 10.11, 7.64], [-3.91, 5.73, 6.91], [-3.91, 7.0, 9.03], [-1.95, 8.34, 9.17], [-1.95, 9.71, 11.12], [-3.91, 5.6, 11.07], [-3.91, 7.0, 13.05], [-1.96, 8.34, 13.05], [-1.96, 9.68, 15.01], [-3.91, 5.56, 15.01], [-3.91, 7.0, 16.96], [-1.96, 8.34, 16.96], [-1.96, 9.68, 18.92], [-3.91, 5.56, 18.92], [-3.91, 7.0, 20.88], [-1.96, 8.34, 20.88], [-1.96, 9.68, 22.83], [-3.91, 5.56, 22.83], [-3.92, 6.99, 24.78], [-1.97, 8.35, 24.79], [-1.96, 9.65, 26.79], [-3.93, 5.52, 26.74], [-3.91, 7.35, 28.27], [-1.98, 8.47, 28.84], [-9.78, 4.55, 7.64], [-11.74, 0.17, 6.91], [-11.73, 1.43, 9.03], [-9.78, 2.78, 9.17], [-9.78, 4.15, 11.12], [-11.73, 0.04, 11.07], [0.0, 1.44, 13.05], [-9.78, 2.78, 13.05], [-9.78, 4.12, 15.01], [0.0, 0.0, 15.01], [0.0, 1.44, 16.96], [-9.78, 2.78, 16.96], [-9.78, 4.12, 18.92], [0.0, 0.0, 18.92], [0.0, 1.44, 20.88], [-9.78, 2.78, 20.88], [-9.78, 4.12, 22.83], [0.0, 0.0, 22.83], [-0.0, 1.44, 24.78], [-9.78, 2.79, 24.79], [-9.81, 4.13, 26.77], [-0.01, 11.09, 26.74], [-0.02, 1.78, 28.29], [-9.8, 2.93, 28.82], [-9.78, 10.11, 7.64], [-11.74, 5.73, 6.91], [-11.73, 7.0, 9.03], [-9.78, 8.34, 9.17], [-9.78, 9.71, 11.12], [-11.73, 5.6, 11.07], [0.0, 7.0, 13.05], [-9.78, 8.34, 13.05], [-9.78, 9.68, 15.01], [0.0, 5.56, 15.01], [0.0, 7.0, 16.96], [-9.78, 8.34, 16.96], [-9.78, 9.68, 18.92], [0.0, 5.56, 18.92], [0.0, 7.0, 20.88], [-9.78, 8.34, 20.88], [-9.78, 9.68, 22.83], [0.0, 5.56, 22.83], [-0.01, 6.99, 24.8], [-9.79, 8.33, 24.78], [-9.79, 9.65, 26.75], [-0.0, 5.58, 26.79], [-0.0, 7.19, 28.61], [-9.78, 8.52, 28.81], [-1.1, 2.73, 46.83], [-9.31, 1.62, 46.85], [-9.3, 1.63, 43.18], [-10.49, 9.41, 43.18], [-1.1, 2.73, 39.51], [-9.31, 1.62, 39.51], [-9.29, 1.58, 35.88], [-1.07, 2.77, 35.86], [-1.01, 2.79, 32.19], [-9.25, 1.5, 32.33], [-8.14, 4.96, 46.83], [-4.62, 3.84, 46.85], [-4.61, 3.85, 43.18], [-5.8, 0.51, 43.18], [-8.14, 4.96, 39.51], [-4.62, 3.84, 39.51], [-4.64, 3.85, 35.85], [-8.17, 4.93, 35.75], [-7.94, 4.72, 31.64], [-4.44, 3.93, 32.33], [-10.49, 9.41, 46.83], [-6.97, 8.29, 46.85], [-6.95, 8.3, 43.18], [-8.14, 4.96, 43.18], [-10.49, 9.41, 39.51], [-6.97, 8.29, 39.51], [-6.97, 8.25, 35.89], [-10.52, 9.39, 35.83], [-10.57, 9.38, 32.11], [-7.14, 8.14, 32.39], [-5.79, 0.51, 46.83], [-2.27, 10.52, 46.85], [-2.26, 10.52, 43.18], [-3.45, 7.18, 43.18], [-5.79, 0.51, 39.51], [-2.27, 10.52, 39.51], [-2.28, 10.56, 35.86], [-5.79, 0.49, 35.83], [-5.78, 0.44, 32.07], [-2.29, 10.68, 32.28], [-3.44, 7.18, 46.83], [-11.66, 6.07, 46.85], [-11.65, 6.08, 43.18], [-1.1, 2.73, 43.18], [-3.44, 7.18, 39.51], [-11.66, 6.07, 39.51], [-11.63, 6.07, 35.86], [-3.39, 7.19, 35.8], [-3.57, 7.37, 32.1], [-11.67, 6.04, 31.14]], "relaxed_positions_A": [[-5.87, 4.55, 7.64], [-7.82, 0.17, 6.91], [-7.82, 1.43, 9.03], [-5.86, 2.78, 9.17], [-5.86, 4.15, 11.12], [-7.82, 0.04, 11.07], [-7.82, 1.44, 13.05], [-5.87, 2.78, 13.05], [-5.87, 4.12, 15.01], [-7.82, 0.0, 15.01], [-7.82, 1.44, 16.96], [-5.87, 2.78, 16.96], [-5.87, 4.12, 18.92], [-7.82, 0.0, 18.92], [-7.82, 1.44, 20.88], [-5.87, 2.78, 20.88], [-5.87, 4.12, 22.83], [-7.82, 0.0, 22.83], [-7.83, 1.45, 24.78], [-5.87, 2.79, 24.79], [-5.9, 4.1, 26.79], [-7.83, 11.09, 26.73], [-7.87, 1.77, 28.29], [-5.92, 2.91, 28.86], [-5.87, 10.11, 7.64], [-7.82, 5.73, 6.91], [-7.82, 7.0, 9.03], [-5.86, 8.34, 9.17], [-5.86, 9.71, 11.12], [-7.82, 5.6, 11.07], [-7.82, 7.0, 13.05], [-5.87, 8.34, 13.05], [-5.87, 9.68, 15.01], [-7.82, 5.56, 15.01], [-7.82, 7.0, 16.96], [-5.87, 8.34, 16.96], [-5.87, 9.68, 18.92], [-7.82, 5.56, 18.92], [-7.82, 7.0, 20.88], [-5.87, 8.34, 20.88], [-5.87, 9.68, 22.83], [-7.82, 5.56, 22.83], [-7.83, 7.0, 24.79], [-5.87, 8.35, 24.78], [-5.85, 9.68, 26.76], [-7.84, 5.57, 26.8], [-7.81, 7.43, 28.36], [-5.82, 8.54, 28.84], [-1.96, 4.55, 7.64], [-3.91, 0.17, 6.91], [-3.91, 1.43, 9.03], [-1.95, 2.78, 9.17], [-1.95, 4.15, 11.12], [-3.91, 0.04, 11.07], [-3.91, 1.44, 13.05], [-1.96, 2.78, 13.05], [-1.96, 4.12, 15.01], [-3.91, 0.0, 15.01], [-3.91, 1.44, 16.96], [-1.96, 2.78, 16.96], [-1.96, 4.12, 18.92], [-3.91, 0.0, 18.92], [-3.91, 1.44, 20.88], [-1.96, 2.78, 20.88], [-1.96, 4.12, 22.83], [-3.91, 0.0, 22.83], [-3.91, 1.45, 24.78], [-1.95, 2.8, 24.8], [-1.93, 4.12, 26.79], [-3.9, 11.12, 26.75], [-3.93, 1.8, 28.33], [-1.97, 2.93, 28.84], [-1.96, 10.11, 7.64], [-3.91, 5.73, 6.91], [-3.91, 7.0, 9.03], [-1.95, 8.34, 9.17], [-1.95, 9.71, 11.12], [-3.91, 5.6, 11.07], [-3.91, 7.0, 13.05], [-1.96, 8.34, 13.05], [-1.96, 9.68, 15.01], [-3.91, 5.56, 15.01], [-3.91, 7.0, 16.96], [-1.96, 8.34, 16.96], [-1.96, 9.68, 18.92], [-3.91, 5.56, 18.92], [-3.91, 7.0, 20.88], [-1.96, 8.34, 20.88], [-1.96, 9.68, 22.83], [-3.91, 5.56, 22.83], [-3.91, 7.0, 24.78], [-1.96, 8.35, 24.79], [-1.96, 9.65, 26.8], [-3.93, 5.51, 26.75], [-3.9, 7.37, 28.25], [-1.96, 8.48, 28.84], [-9.78, 4.55, 7.64], [-11.74, 0.17, 6.91], [-11.73, 1.43, 9.03], [-9.78, 2.78, 9.17], [-9.78, 4.15, 11.12], [-11.73, 0.04, 11.07], [0.0, 1.44, 13.05], [-9.78, 2.78, 13.05], [-9.78, 4.12, 15.01], [0.0, 0.0, 15.01], [0.0, 1.44, 16.96], [-9.78, 2.78, 16.96], [-9.78, 4.12, 18.92], [0.0, 0.0, 18.92], [0.0, 1.44, 20.88], [-9.78, 2.78, 20.88], [-9.78, 4.12, 22.83], [0.0, 0.0, 22.83], [-0.0, 1.45, 24.78], [-9.78, 2.8, 24.79], [-9.81, 4.13, 26.77], [-0.0, 11.09, 26.74], [-0.01, 1.79, 28.29], [-9.8, 2.95, 28.82], [-9.78, 10.11, 7.64], [-11.74, 5.73, 6.91], [-11.73, 7.0, 9.03], [-9.78, 8.34, 9.17], [-9.78, 9.71, 11.12], [-11.73, 5.6, 11.07], [0.0, 7.0, 13.05], [-9.78, 8.34, 13.05], [-9.78, 9.68, 15.01], [0.0, 5.56, 15.01], [0.0, 7.0, 16.96], [-9.78, 8.34, 16.96], [-9.78, 9.68, 18.92], [0.0, 5.56, 18.92], [0.0, 7.0, 20.88], [-9.78, 8.34, 20.88], [-9.78, 9.68, 22.83], [0.0, 5.56, 22.83], [-0.01, 6.99, 24.8], [-9.79, 8.34, 24.78], [-9.79, 9.65, 26.77], [-0.0, 5.58, 26.79], [0.01, 7.2, 28.62], [-9.78, 8.53, 28.83], [-1.09, 2.73, 46.82], [-9.31, 1.61, 46.84], [-9.3, 1.62, 43.17], [-10.49, 9.4, 43.16], [-1.09, 2.73, 39.5], [-9.31, 1.62, 39.5], [-9.28, 1.58, 35.87], [-1.06, 2.77, 35.85], [-1.0, 2.78, 32.23], [-9.24, 1.47, 32.28], [-8.14, 4.95, 46.82], [-4.62, 3.84, 46.84], [-4.6, 3.85, 43.17], [-5.79, 0.5, 43.16], [-8.14, 4.95, 39.5], [-4.61, 3.84, 39.5], [-4.64, 3.85, 35.86], [-8.18, 4.93, 35.71], [-7.94, 4.71, 31.72], [-4.43, 3.88, 32.33], [-10.48, 9.4, 46.82], [-6.96, 8.29, 46.84], [-6.95, 8.3, 43.17], [-8.14, 4.95, 43.16], [-10.48, 9.4, 39.5], [-6.96, 8.29, 39.5], [-6.97, 8.25, 35.89], [-10.52, 9.38, 35.82], [-10.57, 9.37, 32.14], [-7.16, 8.13, 32.36], [-5.79, 0.5, 46.82], [-2.27, 10.51, 46.84], [-2.26, 10.52, 43.17], [-3.45, 7.18, 43.16], [-5.79, 0.5, 39.5], [-2.27, 10.51, 39.5], [-2.28, 10.56, 35.86], [-5.78, 0.48, 35.82], [-5.78, 0.42, 32.11], [-2.28, 10.66, 32.25], [-3.44, 7.18, 46.82], [-11.66, 6.06, 46.84], [-11.65, 6.07, 43.17], [-1.1, 2.73, 43.16], [-3.44, 7.18, 39.5], [-11.66, 6.06, 39.5], [-11.63, 6.07, 35.88], [-3.38, 7.19, 35.78], [-3.58, 7.34, 32.11], [-11.68, 6.03, 31.12]], "largest_force_eV_per_A": 0.031}, "run_times": ["structure search with the learned potential PET-MAD and D3 (194 atoms): 349 s on 16 vCPUs (AMD EPYC).", "r²SCAN+rVV10 potentials and edges of a bulk crystal in our DFT code, 2 runs (2 to 4 atoms): 3 to 7 s each on 16 vCPUs (AMD EPYC, Intel Xeon).", "HSE06 band edges of a bulk crystal in our DFT code, 2 runs (2 to 4 atoms): 5 to 6 s each on 16 vCPUs (AMD EPYC).", "r²SCAN+rVV10 relaxation of a slab in our DFT code, 5 runs (50 to 194 atoms): 49 to 524 s each on 16 vCPUs (AMD EPYC).", "r²SCAN+rVV10 single point of a slab in our DFT code, 5 runs (50 to 194 atoms): 32 to 308 s each on 16 vCPUs (AMD EPYC, Intel Xeon)."]}